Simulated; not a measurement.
{"series": "Tensile strength of grain boundaries of Cu (fcc) with Mo", "what_changes": "the boundary, and with it the coverage", "about": "These values are gathered from the members' own records, and the series may have further members that aren't given here. A pair of members is compared in the methods that have both. The methods disagree on it if two put it in opposite orders, each by more than any stated margin, and it's otherwise too close to tell if one is within that margin. Signs are counted likewise. A percentage is null where the mean size is within the margin. Agreement between methods doesn't show that they're right.", "quantities": [{"quantity": "the ideal tensile strength, in GPa", "methods_and_checks": ["Plane-wave PAW DFT in VASP 6.6.1 (our patched build, which its runs name), at 0 K, without vibrations or spin–orbit coupling. A periodic bicrystal is stretched along its boundaries' normal, with its width held at the bulk's and no shear strain, and its atoms are relaxed at each step. The strength is the highest normal stress on that path. r²SCAN, PBEsol and RPBE each have a path of their own, on their own lattice and with their own random shaking. The cell is too small for a crack or a dislocation to start locally, so this is an ideal strength, far above a real one. In our tests, other shaking and a finer k-mesh changed 15 strengths of six boundaries by a median 2%, but one by over 10% (Cu with Bi), and moved Cu's stresses before the peak by up to 9% of its strength, and Al's by about 5%. Merely rerunning an Ir boundary that rearranges changed its strength by up to 12%. Doubling the cell's narrow side lowered the strength of Mo's Σ5 (310) by 11%, and made the Σ3 (111) of Mo and W give way sooner too, but didn't change that of NiAl's Σ5 (310). A second code, our DFT code, with the unstretched cell's height and shear relaxed, gave seven r²SCAN strengths from 5% lower to 0.5% higher. This sort passed its lab check, of the sign of a guest's effect in metals, but with no margin. By the median of two or three boundaries, r²SCAN had the right sign for 36 of 37 pairs of guest and metal that mechanical tests find embrittled, and for 4 of 6 that they find strengthened. Three of those six changes are within 2% of zero, and it wrongly has Th weaken Ir by about 30%. Two more pairs had too few values. Most of the measurements are loose, and the strengths' sizes are unchecked."], "members": [{"member": "Σ5 (210)[001] symmetric tilt boundary, at 7.0 atoms per nm²", "r²SCAN": 21.1, "PBEsol": 23.1, "RPBE": 16.7}, {"member": "Σ5 (310)[001] symmetric tilt boundary, at 4.9 atoms per nm²", "r²SCAN": 21.3, "PBEsol": 23.4, "RPBE": 16.6}], "agreement": {"margin": 1.2, "all methods": {"on_each_member's_sign": {"agree": 2, "disagree": 0}, "on_each_pair's_order": {"agree": 0, "disagree": 0, "too_close_to_tell": 1}}, "PBEsol against r²SCAN": {"on_each_member's_sign": {"agree": 2, "disagree": 0}, "on_each_pair's_order": {"agree": 0, "disagree": 0, "too_close_to_tell": 1}, "mean_difference": 2.05, "mean_absolute_difference_as_percent_of_the_mean_size": 9.7, "mean_absolute_difference_in_changes_between_members_as_percent_of_their_mean_size": null}, "RPBE against r²SCAN": {"on_each_member's_sign": {"agree": 2, "disagree": 0}, "on_each_pair's_order": {"agree": 0, "disagree": 0, "too_close_to_tell": 1}, "mean_difference": -4.55, "mean_absolute_difference_as_percent_of_the_mean_size": 21.5, "mean_absolute_difference_in_changes_between_members_as_percent_of_their_mean_size": null}}}, {"quantity": "its change from that of the clean boundary, in per cent", "methods_and_checks": ["Plane-wave PAW DFT in VASP 6.6.1 (our patched build, which its runs name), at 0 K, without vibrations or spin–orbit coupling. A periodic bicrystal is stretched along its boundaries' normal, with its width held at the bulk's and no shear strain, and its atoms are relaxed at each step. The strength is the highest normal stress on that path. r²SCAN, PBEsol and RPBE each have a path of their own, on their own lattice and with their own random shaking. The cell is too small for a crack or a dislocation to start locally, so this is an ideal strength, far above a real one. In our tests, other shaking and a finer k-mesh changed 15 strengths of six boundaries by a median 2%, but one by over 10% (Cu with Bi), and moved Cu's stresses before the peak by up to 9% of its strength, and Al's by about 5%. Merely rerunning an Ir boundary that rearranges changed its strength by up to 12%. Doubling the cell's narrow side lowered the strength of Mo's Σ5 (310) by 11%, and made the Σ3 (111) of Mo and W give way sooner too, but didn't change that of NiAl's Σ5 (310). A second code, our DFT code, with the unstretched cell's height and shear relaxed, gave seven r²SCAN strengths from 5% lower to 0.5% higher. This sort passed its lab check, of the sign of a guest's effect in metals, but with no margin. By the median of two or three boundaries, r²SCAN had the right sign for 36 of 37 pairs of guest and metal that mechanical tests find embrittled, and for 4 of 6 that they find strengthened. Three of those six changes are within 2% of zero, and it wrongly has Th weaken Ir by about 30%. Two more pairs had too few values. Most of the measurements are loose, and the strengths' sizes are unchecked."], "members": [{"member": "Σ5 (210)[001] symmetric tilt boundary, at 7.0 atoms per nm²", "r²SCAN": 10.1, "PBEsol": 8.0, "RPBE": 12.7}, {"member": "Σ5 (310)[001] symmetric tilt boundary, at 4.9 atoms per nm²", "r²SCAN": 21.7, "PBEsol": 25.8, "RPBE": 30.4}], "agreement": {"margin": 10.0, "all methods": {"on_each_member's_sign": {"agree": 1, "disagree": 0, "too_close_to_tell": 1}, "on_each_pair's_order": {"agree": 1, "disagree": 0}}, "PBEsol against r²SCAN": {"on_each_member's_sign": {"agree": 1, "disagree": 0, "too_close_to_tell": 1}, "on_each_pair's_order": {"agree": 1, "disagree": 0}, "mean_difference": 1.0, "mean_absolute_difference_as_percent_of_the_mean_size": 19.5, "mean_absolute_difference_in_changes_between_members_as_percent_of_their_mean_size": 53.4}, "RPBE against r²SCAN": {"on_each_member's_sign": {"agree": 2, "disagree": 0}, "on_each_pair's_order": {"agree": 1, "disagree": 0}, "mean_difference": 5.65, "mean_absolute_difference_as_percent_of_the_mean_size": 35.5, "mean_absolute_difference_in_changes_between_members_as_percent_of_their_mean_size": 52.6}}}]}